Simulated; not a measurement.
{"formula": "BiSb5", "space_group": "Cc", "property": "plasma frequency and Fermi velocity", "method": {"name": "r²SCAN+rVV10", "program": "The DFT code and BoltzTraP2 26.3.1", "known_error": "In our tests on 28 metals, its plasma frequencies missed the measured ones by 13% in the median and were mostly too high, most of all in the magnets Fe and FeSn, at 1.7 and 2.6 times the measured."}, "notes": ["The sums over the Fermi surface are at 300 K, without spin–orbit coupling. The plasma frequency is Drude's, unscreened. All electrons are taken to have one mean free path λ, which isn't calculated. Correlations that make electrons heavier are left out."], "caution": "Some of these results are doubtful; see the notes after them.", "values": {"plasma_frequency_eV": 1.46, "rms_fermi_velocity_1e5_m_per_s": 6.55, "resistivity_times_mean_free_path_1e-16_ohm_m2": 158, "lowest_plasma_frequency_eV": 1.4, "highest_plasma_frequency_eV": 1.54, "resistivity_times_mean_free_path_along_best_axis_1e-16_ohm_m2": 137, "resistivity_times_mean_free_path_along_worst_axis_1e-16_ohm_m2": 175}, "structure": {"cell": {"a": 7.557, "b": 13.08, "c": 8.08, "beta": 108.14}, "sites": [["Bi", "4a", 0, 0.0821, 0], ["Sb", "4a", 0.0011, 0.2491, 0.5051], ["Sb", "4a", 0.0023, 0.4166, 0.0048], ["Sb", "4a", 0.2261, 0.4161, 0.701], ["Sb", "4a", 0.2363, 0.2527, 0.2012], ["Sb", "4a", 0.2395, 0.087, 0.703]], "relaxed_in": "r²SCAN+rVV10", "starting_structure": "a guess, made by putting other elements into another crystal's structure, and relaxing or resizing it with learned potentials"}, "ground_state": {"method": "r²SCAN+rVV10", "program": "dft", "energy_above_hull_meV_per_atom": 5, "magnetic_order": "none"}, "notes_on_the_results": {"notes": ["The plasma frequency is 1.54 eV at 8° from the normal to the ab plane, 1.45 at 8° from a and 1.40 along b, with a root mean square of 1.46. On their own k-mesh, these sums have 0.060 states per eV and atom at the Fermi level.", "The resistivity times λ is 137 × 10⁻¹⁶ Ω m² at 3° from the normal to the ab plane, 167 at 3° from a and 175 along b, with a harmonic mean of 158.", "A check of the slopes at some points suggests that the interpolation makes the plasma frequency about 3% too low.", "In this method it has few carriers, whose number rests on a slight overlap of the bands, so these figures are only rough."]}, "run_times": {"this_property": ["r²SCAN+rVV10 single point with band energies, 18 runs (12 atoms, 135 k-points): from 23 s (bands at 63 k-points) to 3.4 min (bands at 1,683 k-points) on 16 vCPUs (AMD EPYC), summing to 33 min.", "BoltzTraP2, band interpolation and Boltzmann transport, 4 runs (12 atoms): from 4 s (5 bands, 63 irreducible k-points) to 10 s (6 bands, 1,161 irreducible k-points) on 4 vCPUs (AMD EPYC), summing to 27 s.", "BoltzTraP2, band interpolation and Boltzmann transport, 2 runs (12 atoms, 6 bands): 36 s (3,588 irreducible k-points) and 7.7 min (10,098 irreducible k-points) on 32 vCPUs (AMD EPYC).", "Together these used 13 vCPU-hours."]}}